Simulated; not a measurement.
{"formula": "PdSnS3", "space_group": "C2/m", "property": "Bader charges", "method": {"name": "r²SCAN+rVV10, with Bader's analysis of the density", "program": "our DFT code", "known_error": "In our tests on over 100 crystals, our DFT code's and VASP's mean charges of an element differed by 0.01 e in the median, and by about 0.3 e at most, in perchlorates, where our DFT code's match a calculation with all the electrons."}, "notes": ["Sites are numbered by element in the order of the structure's list, and are given only where an element's atoms differ by 0.05 e or more.", "A Bader charge is not an oxidation state: in a salt it's usually smaller, and in an alloy it also counts how the atoms share the space.", "Our own script averages the atoms' charges, and gives any maximum of the density on a bond between two like atoms of a non-metal or metalloid to those atoms.", "The values leave out spin–orbit coupling.", "The remaining notes are on the crystal's structure and ground state.", "The gap in r²SCAN+rVV10 is typically 20 to 30% too narrow, by our tests."], "values": {"mean_charges_e": {"Pd": 0.37, "Sn": 1.54, "S": -0.64}, "charges_of_unlike_sites_e": {"S1": -0.79, "S2": -0.56, "S3": -0.55}, "mean_basin_volumes_Å3": {"Pd": 19.3, "Sn": 17.8, "S": 26.5}}, "structure": {"cell": {"a": 14.735, "b": 3.595, "c": 9.247, "beta": 107.76}, "sites": [["Pd", "4i", 0.1193, 0, 0.4732], ["Sn", "4i", 0.4127, 0, 0.1864], ["S", "4i", 0.1324, 0, 0.9915], ["S", "4i", 0.3184, 0, 0.3606], ["S", "4i", 0.4154, 0, 0.6992]], "relaxed_in": "r²SCAN+rVV10", "starting_structure": "a guess, made by putting other elements into another crystal's structure, and relaxing or resizing it with learned potentials"}, "ground_state": {"method": "r²SCAN+rVV10", "program": "our DFT code", "energy_above_hull_meV_per_atom": 88, "magnetic_order": "none"}, "run_times": {"this_property": ["Our DFT code, r²SCAN+rVV10 single point with Bader charges (10 atoms, 180 k-points): 10 s on 16 vCPUs (AMD EPYC)."]}}